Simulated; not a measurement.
{"series": "Paramagnetic pairs with S on a site of C in diamond, at the charge -1", "what_changes": "its partner (a small v is a vacancy)", "about": "These values are gathered from the members' own records, and the series may have further members that aren't given here. A pair of members is compared in the methods that have both. The methods disagree on it if two put it in opposite orders, each by more than any stated margin, and it's otherwise too close to tell if one is within that margin. Signs are counted likewise. A percentage is null where the mean size is within the margin. Agreement between methods doesn't show that they're right.", "quantities": [{"quantity": "the principal hyperfine coupling of ¹³C, for the shell and along the axis where it's largest in HSE06, in MHz", "methods_and_checks": ["These are calculated by DFT in VASP, in HSE06, a dielectric-dependent PBE0, r²SCAN and PBEsol, all at HSE06's static structure, with no spin–orbit coupling. Even in the hybrids, a small isotropic part can be off by tens of per cent or more for that reason, as each record's tests on radicals show. Each cell has one k-point. For the same spin density a coupling goes as 1/S. Against measured couplings, HSE06's median error in size was 7% for nuclei other than transition-metal guests' own, which passed our check, and 39% for those, which missed it: d³ and d⁵ ions were too small, and the d⁷ and d⁸ ions of Co, Ni and Cu too large."], "members": [{"member": "Be_C, S = 1/2", "HSE06": 183.0, "DD-PBE0": 175.0, "r²SCAN": 176.0, "PBEsol": 144.0}, {"member": "Ge_C, S = 1/2", "HSE06": 281.0, "DD-PBE0": 264.0, "r²SCAN": 290.0, "PBEsol": 214.0}, {"member": "Mg_C, S = 1/2", "note": "never the lowest charge; its spin is spread widely", "HSE06": 227.0}, {"member": "S_C, S = 1/2", "HSE06": 112.0, "DD-PBE0": 104.0, "r²SCAN": 109.0, "PBEsol": 79.2}, {"member": "Si_C, S = 1/2", "HSE06": 287.0, "DD-PBE0": 271.0, "r²SCAN": 300.0, "PBEsol": 220.0}, {"member": "v_C, S = 1/2", "HSE06": 68.0, "DD-PBE0": 65.6, "r²SCAN": 70.5, "PBEsol": 56.0}]}]}